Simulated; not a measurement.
{"film": "amorphous In–Ga–Zn oxide (In:Ga:Zn = 4:2:3)", "defect": "an oxygen vacancy", "series": "Oxygen vacancies in amorphous In–Ga–Zn oxide (In:Ga:Zn = 4:2:3), from site to site", "method": "Plane-wave PAW DFT in our DFT code, at the one k-point (¼, ¼, ¼) and at the film's own fixed lattice. r²SCAN found the structures, with the middle of a smooth cutoff at 330 eV in the searches and then at 540 eV. HSE06, DD-PBE0 and HISS are single points at those structures, at 510 eV. DD-PBE0 has 1/ε∞ = 0.267 of exact exchange, by the film's calculated ε∞, and HISS is a double range-separated hybrid. An even number of electrons was relaxed without spin, and then tested for a lower magnetic state in r²SCAN, but in the hybrids only at saddles with a narrow gap. \"HSE06, relaxed\" is no single point, but has each structure converged again in HSE06. At each charge DFT relaxed starting structures about the site, and for a full shell that stayed there a learned potential proposed more. The lowest form at the site was taken, which needn't be the lowest in the cell. Where hops were searched, it then settled, step by step, into any lower minimum that it reaches with its electrons kept, either over less than 0.2 eV or, if that minimum is no hop away, by a way no higher than its lowest hop. Values are for the settled form unless they say otherwise. A vacancy lies at that O site of the perfect film which is left over when all O are matched to those by the least movement, so it can move while trapped electrons stay on some of the same metals. An ionised one often settles at another site, and its main level then includes that move. Annealing, which wasn't done, would let an ionised one find lower sites and the glass close up further about it, and so raise its levels. A hop moves an O or H by over 1.5 Å to another site, or changes what an H is bonded to. It keeps any trapped electrons at every minimum and saddle on its way, and in r²SCAN has a barrier back of at least 0.15 eV. Its barrier is r²SCAN's highest saddle over the start, with no zero-point energy or correction for images. Where it has several, those within 0.1 eV of that one were tested too, and some lower ones, as where its prefactor is large. Its rate adds the waiting time over any of them that lengthens the wait by a quarter or more in some method. An untested one may still be the slowest. A rate is along that one way, and counts no time in any minimum but the start. A hop's end may fall further. A single hop may be undone, so these aren't the activation energies of diffusion. Climbing-image nudged elastic bands (NEBs) ran towards the likeliest neighbouring minima. A saddle was sought at each hump, and any that converged was relaxed down both sides, until saddles, or NEBs with no hump, joined the two ends, or a few rounds had run. The lowest hops found are given, with each sort of end in turn. Rates are from harmonic transition-state theory with quantum modes and no thermal expansion, times Skodje and Truhlar's tunnelling factor for a parabolic barrier. A prefactor is one saddle's rate divided by exp(−barrier/kT), so it includes the zero-point energy, which the barrier leaves out. Every method's rate has r²SCAN's prefactor, in which any other mode within 15 cm⁻¹ of zero counts as 15. The modes are the whole cell's, at the lower cutoff. Structures and charges are r²SCAN's. In, Ga and Zn count as bonded to O within 2.65, 2.35 and 2.5 Å, and to H within 2.45, 2.2 and 2.25. A bond to O is broken or made if it passes that by 0.15 Å on both sides. Coordinates are in Å from the O, the vacant site, the H or the middle of two H.", "film's_making": "The film is modelled by 6 cubic, periodic and stoichiometric cells of 168 atoms, with no surface and no hydrogen of their own. A learned potential cooled each from a melt, at 10 K/ps from 1,900 to 700 K, at no pressure. 2 more of this film's cells were dropped for beginning to crystallise. r²SCAN relaxed the cells to zero pressure, though a cube keeps a shear stress of about 1 GPa, and aged them: it put a vacancy (neutral, and +2) or a proton at each O, or a hydride beside each metal atom, relaxed, undid that and relaxed again, and kept any form that was over 0.04 eV lower with no O–O or metal–metal bond. A wider search can still find lower ones. A sputtered or ALD film isn't made so, and its structure may differ.", "known_errors": "At 34 sites r²SCAN's search was repeated with twice the effort and another seed. Of their 50 lowest barriers, 37 stayed within 0.05 eV. The rest moved by a median of 24%, and three several-fold, mostly as the defect began in another form. At the full cutoff and with opposite finite differences, 12 hops' r²SCAN prefactors moved by 0.08 of a decade (root mean square; 20%), but the harmonic approximation itself wasn't tested. Converged again in cells eight times as large, in r²SCAN at the lower cutoff, 61 barriers moved by 0.10 eV (root mean square; 12% of their mean), and most where the defect rearranges the film widely. Nine more had saddles whose filled level lay over r²SCAN's conduction edge or within 0.3 eV of it, and at least four of those ionised. Even with their electrons kept at the defect, the nine fell by 25% on average (17% in HSE06 at those structures), and two by over 75%. At the same structures, 31 r²SCAN barriers differed in VASP by 0.05 eV (root mean square; 6%). Against the RPA at the same structures, 36 barriers of defects with H were on average 12% lower in r²SCAN, and 7 to 8% in HSE06 and DD-PBE0, while HISS's scattered by 12%. For 24 of bare vacancies, the root mean square difference was 5% in HSE06 and DD-PBE0, 10% in r²SCAN and 14% in HISS. ", "lab_check": "We found no measured barrier or rate that is known to be this defect's, so these values are unchecked. Models of films' anneals and transistors' drift that were built on like calculations have missed their tests against measurements.", "cell": {"atoms": "In32 Ga16 Zn24 O96", "side_Å": 13.0, "film's_density_g/cm³": 6.04}, "site": "cell 3, site 123 (In2Zn2), an O that was chosen at random, apart from its cell's others", "charges": [{"charge": "+2", "start": {"vacant_O_site_in_the_perfect_film,_which_isn't_the_chosen_one": {"its_metals_(and_how_many_O_each_has)": "Ga at 1.90 Å (5 O), Zn at 2.12 Å (4 O), In at 2.12 Å (5 O), In at 2.37 Å (6 O)", "Bader_charge_e": -1.31, "electron's_potential_energy_over_the_mean_at_O_eV": 0.19}}, "search": "19 relaxations at neighbouring places, 33 NEBs and 35 saddles, after pooling with another search in this cell", "hops": [{"hop": "the vacancy moves", "saddles_on_the_way": 1, "film's_change": {"furthest_move": "O by 1.77 Å", "move_over_0.5_Å": "2 O and 1 Zn", "bonds_broken": "2 Zn–O", "bonds_made": "2 In–O and 2 Zn–O"}, "saddle": {"its_unstable_mode_moves_most": "O", "moving_O's_metals": "Ga at 1.75 Å (4 O), In at 2.03 Å (6 O), Zn at 2.44 Å (5 O)", "atoms_within_3.5_Å_of_the_moving_O_xyz": "O 0.00 0.00 0.00; Ga -1.44 0.28 0.94; In 1.00 -1.41 -1.06; Zn 2.32 0.47 0.56; O 2.10 0.87 -1.41; O 2.33 -1.73 0.60; O -2.96 0.79 -0.09; O -1.51 1.92 1.86; O -1.90 -0.77 2.35; O 1.85 2.24 1.37; Zn 1.10 2.45 -1.80; O -0.18 -3.27 -0.82; O 0.23 -1.55 -3.10", "imaginary_wavenumber_cm⁻¹": 82}, "end": {"metals_about_the_emptied_site": "InGaZn"}, "end_over_the_start_eV": {"r²SCAN": -0.54, "HSE06": -0.39, "DD-PBE0": -0.38, "HISS": -0.22, "HSE06, relaxed": -0.36}, "barrier_eV": {"r²SCAN": 0.2, "HSE06": 0.29, "DD-PBE0": 0.31, "HISS": 0.44, "HSE06, relaxed": 0.31}, "barrier's_range_across_methods": {"eV": 0.24, "percent_of_their_mean": 77}, "zero-point_change_eV": -0.05, "rates": {"100 °C": {"prefactor_THz": 5.1, "log10_of_the_rate_per_second": {"r²SCAN": 9.9, "HSE06": 8.8, "DD-PBE0": 8.5, "HISS": 6.7, "HSE06, relaxed": 8.5}, "range_in_decades": 3.2}, "250 °C": {"prefactor_THz": 4.1, "log10_of_the_rate_per_second": {"r²SCAN": 10.6, "HSE06": 9.8, "DD-PBE0": 9.6, "HISS": 8.3, "HSE06, relaxed": 9.6}, "range_in_decades": 2.3}, "400 °C": {"prefactor_THz": 3.8, "log10_of_the_rate_per_second": {"r²SCAN": 11.0, "HSE06": 10.4, "DD-PBE0": 10.3, "HISS": 9.3, "HSE06, relaxed": 10.3}, "range_in_decades": 1.8}}}, {"hop": "the vacancy moves", "saddles_on_the_way": 1, "film's_change": {"furthest_move": "O by 2.60 Å", "move_over_0.5_Å": "3 O and 1 In", "bonds_broken": "2 In–O", "bonds_made": "3 In–O and 1 Ga–O"}, "saddle": {"its_unstable_mode_moves_most": "O", "moving_O's_metals": "In at 2.08 Å (5 O), In at 2.11 Å (5 O), In at 2.14 Å (5 O)", "atoms_within_3.5_Å_of_the_moving_O_xyz": "O 0.00 0.00 0.00; In 1.77 -0.46 0.99; In -1.64 1.18 -0.59; In -0.36 -1.88 -0.96; O -1.66 -0.47 -1.97; O 0.73 -2.40 0.83; Ga -0.34 1.56 2.39; O 1.41 1.09 2.31; O -1.76 2.07 1.27; O -0.56 2.35 -1.94; O 3.42 -0.27 -0.44; Zn -0.27 -2.47 2.45", "imaginary_wavenumber_cm⁻¹": 39}, "end": {"metals_about_the_emptied_site": "In4"}, "end_over_the_start_eV": {"r²SCAN": 0.31, "HSE06": 0.38, "DD-PBE0": 0.39, "HISS": 0.5, "HSE06, relaxed": 0.41}, "barrier_eV": {"r²SCAN": 0.51, "HSE06": 0.51, "DD-PBE0": 0.51, "HISS": 0.51}, "barrier's_range_across_methods": {"eV": 0.01, "percent_of_their_mean": 1}, "zero-point_change_eV": 0.01, "rates": {"100 °C": {"prefactor_THz": 0.48, "log10_of_the_rate_per_second": {"r²SCAN": 4.8, "HSE06": 4.7, "DD-PBE0": 4.7, "HISS": 4.8}, "range_in_decades": 0.1}, "250 °C": {"prefactor_THz": 0.51, "log10_of_the_rate_per_second": {"r²SCAN": 6.8, "HSE06": 6.8, "DD-PBE0": 6.8, "HISS": 6.8}, "range_in_decades": 0.1}, "400 °C": {"prefactor_THz": 0.52, "log10_of_the_rate_per_second": {"r²SCAN": 7.9, "HSE06": 7.9, "DD-PBE0": 7.9, "HISS": 7.9}, "range_in_decades": 0.0}}, "notes": ["At the saddle, a run in relaxed HSE06 failed.", "In HISS there is little or no barrier back, so the end wouldn't last."]}, {"hop": "the vacancy moves", "saddles_on_the_way": 2, "film's_change": {"furthest_move": "O by 2.58 Å", "move_over_0.5_Å": "2 O and 4 Zn", "bonds_broken": "2 In–O and 3 Zn–O", "bonds_made": "4 In–O, 1 Ga–O and 3 Zn–O"}, "saddle": {"its_unstable_mode_moves_most": "O", "moving_O's_metals": "Zn at 1.91 Å (4 O), Zn at 2.12 Å (4 O), In at 2.13 Å (6 O)", "atoms_within_3.5_Å_of_the_moving_O_xyz": "O 0.00 0.00 0.00; Zn -0.14 -1.77 -0.69; Zn 0.32 -0.28 2.08; In -0.66 1.71 -1.09; O -1.57 -0.08 2.28; O 1.40 1.36 -2.00; Zn -2.82 0.08 0.74; In 2.80 0.76 -0.54; O 1.81 -1.51 1.81; O 0.81 -1.73 -2.38; O -0.92 2.86 0.69; O -2.85 1.56 -0.56; O -0.09 -3.26 0.48", "imaginary_wavenumber_cm⁻¹": 102}, "end": {"metals_about_the_emptied_site": "In2Zn2"}, "end_over_the_start_eV": {"r²SCAN": -1.2, "HSE06": -1.06, "DD-PBE0": -1.05, "HISS": -0.91, "HSE06, relaxed": -1.04}, "barrier_eV": {"r²SCAN": 1.06, "HSE06": 1.25, "DD-PBE0": 1.29, "HISS": 1.58, "HSE06, relaxed": 1.27}, "barrier's_range_across_methods": {"eV": 0.52, "percent_of_their_mean": 41}, "zero-point_change_eV": -0.08, "rates": {"100 °C": {"prefactor_THz": 31.0, "log10_of_the_rate_per_second": {"r²SCAN": -0.8, "HSE06": -3.4, "DD-PBE0": -3.9, "HISS": -7.8, "HSE06, relaxed": -3.7}, "range_in_decades": 7.1}, "250 °C": {"prefactor_THz": 21.0, "log10_of_the_rate_per_second": {"r²SCAN": 3.1, "HSE06": 1.3, "DD-PBE0": 0.9, "HISS": -1.9, "HSE06, relaxed": 1.1}, "range_in_decades": 5.0}, "400 °C": {"prefactor_THz": 18.0, "log10_of_the_rate_per_second": {"r²SCAN": 5.3, "HSE06": 3.9, "DD-PBE0": 3.6, "HISS": 1.4, "HSE06, relaxed": 3.7}, "range_in_decades": 3.9}}}]}, {"charge": "0", "start": {"vacant_O_site_in_the_perfect_film": {"its_metals_(and_how_many_O_each_has)": "Zn at 1.94 Å (4 O), Zn at 1.95 Å (4 O), In at 2.09 Å (5 O), In at 2.22 Å (6 O)", "Bader_charge_e": -1.28, "electron's_potential_energy_over_the_mean_at_O_eV": 0.11}, "trapped_electrons": {"of_the_highest_filled_level": "In with 4 O has 23% (and gains 0.78 e), In with 5 O has 7% (and gains 0.22 e)", "closest_of_those_metals": "In–In at 3.10 Å, against 3.90 in the perfect film"}}, "search": "14 relaxations at neighbouring places, 12 NEBs and 18 saddles", "ionising": "It can give electrons to the conduction band. In r²SCAN the lowest such way found has its top 0.51 eV over the start. That is only an upper bound, and has no rate, since the band lies well over its true edge at this k-point. That way is lower than any hop that was found at this charge, so in r²SCAN it would probably ionise first.", "hops": [{"hop": "the vacancy moves", "saddles_on_the_way": 1, "film's_change": {"furthest_move": "O by 4.46 Å", "move_over_0.5_Å": "5 O, 3 Zn and 2 In", "bonds_broken": "4 In–O and 4 Zn–O", "bonds_made": "3 In–O and 5 Zn–O"}, "saddle": {"its_unstable_mode_moves_most": "O", "moving_O's_metals": "Zn at 1.97 Å (4 O), In at 2.13 Å (5 O), In at 2.22 Å (3 O)", "atoms_within_3.5_Å_of_the_moving_O_xyz": "O 0.00 0.00 0.00; Zn 0.89 -0.47 1.69; In -0.03 2.03 -0.61; In 0.87 -0.81 -1.88; Zn -2.34 -0.53 0.73; O 1.87 2.17 0.30; O 0.13 -2.63 -1.38; O -0.37 -1.68 2.46; O -2.15 0.64 2.21; O 2.79 0.32 -1.81; O -0.71 3.14 1.01; O -2.53 -2.36 0.20", "imaginary_wavenumber_cm⁻¹": 63}, "end": {"trapped_electrons": {"of_the_highest_filled_level": "In with 4 O has 16% (and gains 0.58 e), In with 4 O has 14% (and gains 0.48 e)", "closest_of_those_metals": "In–In at 3.09 Å, against 3.50 in the perfect film"}, "metals_about_the_emptied_site": "In4"}, "end_over_the_start_eV": {"r²SCAN": 0.07, "HSE06": -0.1, "DD-PBE0": -0.14, "HISS": -0.39, "HSE06, relaxed": -0.08}, "barrier_eV": {"r²SCAN": 2.49, "HSE06": 2.41, "DD-PBE0": 2.4, "HISS": 2.32}, "barrier's_range_across_methods": {"eV": 0.16, "percent_of_their_mean": 7}, "zero-point_change_eV": 0.02, "rates": {"100 °C": {"prefactor_THz": 2.7, "log10_of_the_rate_per_second": {"HSE06": -20.1, "DD-PBE0": -19.9, "HISS": -18.9}, "range_in_decades": 1.2}, "250 °C": {"prefactor_THz": 3.3, "log10_of_the_rate_per_second": {"HSE06": -10.7, "DD-PBE0": -10.6, "HISS": -9.9}, "range_in_decades": 0.8}, "400 °C": {"prefactor_THz": 3.6, "log10_of_the_rate_per_second": {"HSE06": -5.5, "DD-PBE0": -5.4, "HISS": -4.8}, "range_in_decades": 0.7}}, "notes": ["At the saddle, a run in relaxed HSE06 failed."]}], "notes": ["At the start, in r²SCAN, the highest filled level lies over the conduction edge or within 0.3 eV of it, so in a larger cell the band may take its electrons."]}], "note_on_the_runs": "A run of rough relaxations has up to four, with the time of all and the steps of the longest.", "run_times": ["rough r²SCAN relaxations of a search, in our DFT code, 11 runs (167 atoms): 134 to 479 s each on 8 vCPUs (AMD EPYC).", "rough r²SCAN bands, with their saddles and descents, in our DFT code, 45 runs (167 atoms): 119 to 2,291 s each on 8 vCPUs (AMD EPYC).", "a rough r²SCAN saddle and its descents, in our DFT code (167 atoms): 461 s on 4 vCPUs (AMD EPYC 9755).", "r²SCAN saddle search and single point, in our DFT code, 5 runs (167 atoms): 272 to 373 s each on 8 vCPUs (AMD EPYC, AMD EPYC 9755).", "single points in HSE06, DD-PBE0, HISS, with the search for lower states, in our DFT code, 2 runs (167 atoms): 38 to 39 s each on one H100.", "HSE06 saddle search and single point, in our DFT code (167 atoms): 31 s on one H100.", "r²SCAN relaxation and single point, in our DFT code, 4 runs (167 atoms): 255 to 284 s each on 8 vCPUs (AMD EPYC, AMD EPYC 9755).", "HSE06 relaxation and single point, in our DFT code (167 atoms): 21 s on one H100.", "the whole cell's rough r²SCAN force constants, by finite differences, in our DFT code, 5 runs (167 atoms): 163 to 210 s each on one H200.", "the whole cell's rough r²SCAN force constants, by finite differences, in our DFT code (167 atoms): 178 s on one H100.", "single points in HSE06, DD-PBE0, HISS, with the search for lower states, in our DFT code, 6 runs (167 atoms): 48 to 66 s each on one H200.", "HSE06 relaxation and single point, in our DFT code, 3 runs (167 atoms): 20 to 33 s each on one H200.", "HSE06 saddle search and single point, in our DFT code (167 atoms): 41 s on one H200."]}